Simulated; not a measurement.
{"formula": "Sc3Ni3In", "space_group": "Cmcm", "property": "Bader charges", "method": {"name": "r²SCAN, with Bader's analysis of the density", "program": "our DFT code", "known_error": "In our tests on over 100 crystals, our DFT code's and VASP's mean charges of an element differed by 0.01 e in the median, and by about 0.3 e at most, in perchlorates, where our DFT code's match a calculation with all the electrons."}, "notes": ["Sites are numbered by element in the order of the structure's list, and are given only where an element's atoms differ by 0.05 e or more.", "A Bader charge is not an oxidation state: in a salt it's usually smaller, and in an alloy it also counts how the atoms share the space.", "Our own script averages the atoms' charges, and gives any maximum of the density on a bond between two like atoms of a non-metal or metalloid to those atoms.", "Electrons between the atoms, as in an electride, count as an atom's unless the density has a maximum there."], "structure": {"cell": {"a": 4.233, "b": 9.114, "c": 12.342}, "sites": [["Sc", "4c", 0, 0.0274, 0.25], ["Sc", "8f", 0, 0.3072, 0.1084], ["Ni", "4c", 0, 0.7476, 0.25], ["Ni", "8f", 0, 0.398, 0.5976], ["In", "4a", 0, 0, 0]], "relaxed_in": "r²SCAN", "starting_structure": "a guess, made by putting other elements into a known structure and scaling its cell"}, "values": {"mean_charges_e": {"Sc": 1.48, "Ni": -1.31, "In": -0.52}, "charges_of_unlike_sites_e": {"Ni1": -1.58, "Ni2": -1.17}, "mean_basin_volumes_Å3": {"Sc": 11.8, "Ni": 20.3, "In": 22.6}}, "ground_state": {"method": "r²SCAN", "program": "our DFT code", "energy_above_hull_meV_per_atom": 70, "magnetic_order": "none"}, "run_times": {"this_property": ["Our DFT code, r²SCAN single point with Bader charges (14 atoms, 384 k-points): 38 s on 16 vCPUs (Intel Xeon)."]}}